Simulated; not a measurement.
{"property": "binding of a point defect to a dislocation", "host": "Cu", "host_structure": "fcc", "dislocation": "1/2⟨110⟩ edge dislocation", "burgers_vector": "1/2⟨110⟩, 2.52 Å long", "line": "⟨112⟩", "glide_plane": "{111}", "defect": "Y in place of Cu", "series": ["Substitutes for Cu, and its vacancy, at the 1/2⟨110⟩ edge dislocation in Cu, by defect", "Y in place of Cu at the dislocations of Cu, by dislocation", "Substitutional Y at the 1/2⟨110⟩ edge dislocation in fcc elements, by host"], "definition": "The defect's energy in the perfect crystal less that at its best place found at the core, each over the same cell without it, so that a positive value means attraction. The defect is defined by the atoms added and removed, and may take any shape.", "cell": "A periodic cell of 744 atoms, 8.7 Å long along the line, has two straight dislocations of opposite sign. Each lies 22 Å from the nearest other, and the cell was strained to cancel its mean normal stresses across the line, which leaves shear stresses of up to 0.7 GPa. Like dislocations repeat every 39 Å on a glide plane, which makes a split or spread core narrower than a lone one. One dislocation takes the defect.", "method": "Plane-wave PAW DFT in our DFT code, at 0 K, with no vibrations or spin–orbit coupling. Every run has a cutoff of 330 eV (the middle of its fade, and below the program's default for many elements), with our DFT code's larger frozen core for Cu, and Gaussian smearing of 0.25 eV. PBEsol relaxed the structures, at its own lattice. The values in r²SCAN and RPBE are single points on those, scaled to each one's own volume. Each supercell's energy follows our DFT code's search for lower electronic states, magnetic ones included. The reference is a perfect supercell of 288 atoms with the same length along the line. Forces are under 0.02 eV/Å, with the atoms over 10 Å across the line from the defect held, on a 1×1×2 k-mesh that is shifted by a quarter step. Half-shifted meshes of 2×2×7 and 3×3×7 in the two cells, run from the same moments with no new search, change PBEsol's binding by +0.02 eV, which is added to each method's value. They also decide between places within 0.08 eV.", "search": "At the core the learned potential PET-MAD made 47 relaxations, from unlike sites and from random leaps. DFT relaxed 5 structures: the lowest of those and some sites picked for their strain or bonding. The perfect crystal was searched likewise, with 1 in DFT.", "known_errors": "This kind of calculation narrowly missed its check against measurements. r²SCAN gave 9 of 13 bindings within a factor of 1.5 (median error 18%), while H in Al, N in Fe, O in Ta and Ag in Al were 36 to 70% too weak. Differences between like cases had 13 of 16 signs right, but a median error of 53%, where 50% was allowed. That covers only the hosts Al, Fe, Ni, Cu, Ag, Ta and W. In a test with embedded-atom potentials, this cell bound a vacancy 16% more strongly in Al and 26% more strongly in Cu than a cell over twice as wide. In 5 DFT repeats, a line at least half as long again changed the binding by 0.015 eV (3%) on average. In 11 random cases, a search twice as wide and from another seed changed none by over 0.03 eV (3%). On nine bindings in Al, Cu, Mo and W, eight of them in smaller cells, r²SCAN in VASP differed by 0.012 eV (2%) on average, and by at most 0.035 eV (9%). On 27 in Al, Nb and Ta it differed by 0.029 eV (4%) on average, and most for Fe, whose moments differed too: by 0.12 eV (14%) in Ta, and by 0.23 eV in Nb, where our DFT code found no binding. In 58 tests of r²SCAN, PBEsol and RPBE on small cells, these settings gave forces within 0.5% of those at 600 eV with the default cores.", "binding_energy_eV": {"PBEsol": 0.89, "r²SCAN": 0.91, "RPBE": 0.77}, "agreement": "All find attraction. They span 0.14 eV, or 16% of their mean size.", "by_place": {"about": "PBEsol's binding at each unlike place that it relaxed, on the relaxations' mesh, plus the finer meshes' change of the best place's binding. So the other rows can be 0.1 eV off.", "columns": ["x from the core's middle (Å)", "y", "the clean site's volume (% over the crystal's)", "nearest atoms", "binding (eV)"], "rows": [[4.1, 1.3, 5.9, "14 Cu at 2.64–3.29 Å", 0.89], [-2.7, 1.3, 5.1, "14 Cu at 2.64–3.28 Å", 0.89], [15.9, -0.3, 0.0, "12 Cu at 2.66–2.68 Å", 0.01, "between the dislocations"], [4.8, -0.6, -2.5, "13 Cu at 2.57–3.05 Å", -0.32], [-4.9, -2.8, -2.6, "12 Cu at 2.59–2.71 Å", -0.37]]}, "structures_in_PBEsol": {"about": "Of the main states. Atoms are given in Å from the guest, with z along the line, and at the core y normal to {111}. The crystal's nearest neighbours are 2.52 Å apart. A Löwdin charge depends on its basis, and suits only a comparison of the two places.", "clean_core": {"atoms_unlike_the_crystal's_by_common_neighbour_analysis_in_4.36_ang_of_line": {"bcc": 2, "hcp": 10, "other": 8}}, "at_the_core": {"ang_from_the_core's_middle": 4.3, "side": "away from the extra half-plane (stretched)", "clean_site's_Voronoi_volume_percent_over_the_crystal's": 5.9, "nearest_atoms": "14 Cu at 2.64–3.29 Å", "ang_off_its_site": 0.03, "host_atoms_that_moved_over_0.3_bonds": 0, "Lowdin_charge_e": -0.69, "moment_added_to_the_cell_muB": 0.0, "atoms": ["Y 0.00 0.00 0.00", "Cu -0.48 -2.31 -1.19", "Cu 1.47 2.15 0.58", "Cu 0.78 -2.27 1.17", "Cu -1.54 2.10 0.66", "Cu 1.59 -0.02 2.17", "Cu -0.01 2.08 -1.74", "Cu -1.38 -0.05 -2.33", "Cu -1.55 -0.03 2.33", "Cu 1.52 0.02 -2.39", "Cu -2.85 -0.02 0.07", "Cu 2.87 0.08 -0.15", "Cu -1.65 -2.15 0.98", "Cu 1.93 -2.08 -1.01", "Cu 0.00 1.93 2.66", "Cu -2.66 1.95 -1.59", "Cu -2.84 -2.08 -1.26", "Cu 2.64 2.08 -1.66"]}, "in_the_perfect_crystal": {"nearest_atoms": "12 Cu at 2.66–2.67 Å", "ang_off_its_site": 0.0, "host_atoms_that_moved_over_0.3_bonds": 0, "Lowdin_charge_e": -0.8, "moment_added_to_the_cell_muB": 0.0, "atoms": ["Y 0.00 0.00 0.00", "Cu 1.34 0.00 -2.29", "Cu -1.34 0.00 2.29", "Cu -1.35 0.00 -2.30", "Cu 1.35 0.00 2.30", "Cu -2.67 0.00 0.00", "Cu 2.67 0.00 0.00", "Cu -1.34 2.19 0.75", "Cu 1.34 -2.19 -0.76", "Cu 0.00 2.18 -1.55", "Cu 0.00 -2.18 1.55", "Cu 1.34 2.19 0.75", "Cu -1.34 -2.19 -0.75", "Cu 0.00 -2.05 -2.87", "Cu 0.00 2.05 2.87", "Cu 2.51 2.05 -1.45", "Cu -2.51 -2.05 1.45", "Cu 2.51 -2.05 1.45", "Cu -2.51 2.05 -1.45"]}}, "run_times": ["PBEsol relaxation of the host alone in the dipole's cell, with a search for lower electronic states, in our DFT code (744 atoms): 177 s on one H200.", "a search of a defect's sites and shapes, with the learned potential PET-MAD, 2 runs (288 to 744 atoms): 123 to 241 s each on 16 vCPUs (AMD EPYC).", "PBEsol relaxation of the defect in the dipole's cell, with a search for lower electronic states, in our DFT code, 2 runs (744 atoms): 171 to 179 s each on one H200.", "PBEsol relaxation of the defect in the dipole's cell, with a search for lower electronic states, in our DFT code, 3 runs (744 atoms): 189 to 196 s each on one H100.", "PBEsol single point of the host alone in the dipole's cell, on a finer mesh, in our DFT code (744 atoms): 81 s on one H200.", "PBEsol single point of the defect in the dipole's cell, on a finer mesh, in our DFT code, 2 runs (744 atoms): 120 to 125 s each on one H100.", "r²SCAN single point of the defect in the dipole's cell, with a search for lower electronic states, in our DFT code (744 atoms): 260 s on one H200.", "r²SCAN single point of the host alone in the dipole's cell, with a search for lower electronic states, in our DFT code (744 atoms): 252 s on one H200.", "RPBE single point of the defect in the dipole's cell, with a search for lower electronic states, in our DFT code (744 atoms): 160 s on one H200.", "RPBE single point of the host alone in the dipole's cell, with a search for lower electronic states, in our DFT code (744 atoms): 149 s on one H200.", "PBEsol relaxation of the host alone in the perfect supercell, with a search for lower electronic states, in our DFT code (288 atoms): 675 s on 16 vCPUs (AMD EPYC).", "PBEsol relaxation of the defect in the perfect supercell, with a search for lower electronic states, in our DFT code (288 atoms): 1,344 s on 16 vCPUs (AMD EPYC).", "PBEsol single point of the host alone in the perfect supercell, on a finer mesh, in our DFT code (288 atoms): 26 s on one H200.", "PBEsol single point of the defect in the perfect supercell, on a finer mesh, in our DFT code (288 atoms): 34 s on one H100.", "r²SCAN single point of the defect in the perfect supercell, with a search for lower electronic states, in our DFT code (288 atoms): 1,812 s on 16 vCPUs (AMD EPYC).", "r²SCAN single point of the host alone in the perfect supercell, with a search for lower electronic states, in our DFT code (288 atoms): 1,146 s on 16 vCPUs (AMD EPYC).", "RPBE single point of the defect in the perfect supercell, with a search for lower electronic states, in our DFT code (288 atoms): 986 s on 16 vCPUs (AMD EPYC).", "RPBE single point of the host alone in the perfect supercell, with a search for lower electronic states, in our DFT code (288 atoms): 707 s on 16 vCPUs (AMD EPYC)."]}